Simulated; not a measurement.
{"formula": "Mg3Au4In7", "space_group": "C2/m", "property": "plasma frequency and Fermi velocity", "method": {"name": "r²SCAN", "program": "The DFT code and BoltzTraP2 26.3.1", "known_error": "In our tests on 28 metals, its plasma frequencies missed the measured ones by 13% in the median and were mostly too high, most of all in the magnets Fe and FeSn, at 1.7 and 2.6 times the measured."}, "notes": ["BoltzTraP2 interpolated the bands from 10951 irreducible k-points. The sums over the Fermi surface are at 300 K, without spin–orbit coupling. The plasma frequency is Drude's, unscreened. All electrons are taken to have one mean free path λ, which isn't calculated. Correlations that make electrons heavier are left out."], "caution": "The crystal's structure or ground state is in some doubt; see the notes after the results.", "structure": {"cell": {"a": 18.394, "b": 3.297, "c": 11.507, "beta": 116.86}, "sites": [["Mg", "2a", 0, 0, 0], ["Mg", "4i", 0.2642, 0, 0.2946], ["Au", "4i", 0.1608, 0, 0.8126], ["Au", "4i", 0.3893, 0, 0.7959], ["In", "2c", 0, 0, 0.5], ["In", "4i", 0.1587, 0, 0.4426], ["In", "4i", 0.3286, 0, 0.9753], ["In", "4i", 0.5197, 0, 0.74]], "relaxed_in": "r²SCAN", "starting_structure": "a guess, made by putting other elements into a known structure and scaling its cell"}, "values": {"plasma_frequency_eV": 5.82, "rms_fermi_velocity_1e5_m_per_s": 9.3, "resistivity_times_mean_free_path_1e-16_ohm_m2": 14.3, "lowest_plasma_frequency_eV": 5.32, "highest_plasma_frequency_eV": 6.17, "resistivity_times_mean_free_path_along_best_axis_1e-16_ohm_m2": 13.1, "resistivity_times_mean_free_path_along_worst_axis_1e-16_ohm_m2": 16.5}, "ground_state": {"method": "r²SCAN", "program": "dft", "energy_above_hull_meV_per_atom": 127, "magnetic_order": "none"}, "notes_on_the_results": {"notes": ["The plasma frequency is 6.17 eV at 10° from the normal to the bc plane, 5.94 along b and 5.32 at 10° from c, with a root mean square of 5.82. On their own k-mesh, these sums have 0.33 states per eV and atom at the Fermi level.", "The resistivity times λ is 13.1 × 10⁻¹⁶ Ω m² at 4° from the normal to the bc plane, 13.8 along b and 16.5 at 4° from c, with a harmonic mean of 14.3.", "The remaining notes are on the crystal's structure and ground state.", "The crystal's relaxation moved far from the starting structure."]}, "run_times": {"this_property": ["r²SCAN single point with band energies, 24 runs (14 atoms, 144 k-points): from 7 s (bands at 69 k-points) to 2.6 min (bands at 1,095 k-points) on 16 vCPUs, summing to 26 min.", "BoltzTraP2, band interpolation and Boltzmann transport, 4 runs (14 atoms): from 10 s (8 bands, 69 irreducible k-points) to 20 s (9 bands, 1,440 irreducible k-points) on 4 vCPUs (Intel Xeon), summing to 62 s.", "BoltzTraP2, band interpolation and Boltzmann transport, 2 runs (14 atoms, 10 bands): 56 s (3,961 irreducible k-points) and 6.5 min (10,951 irreducible k-points) on 32 vCPUs (AMD EPYC).", "Together these used 11 vCPU-hours."]}}